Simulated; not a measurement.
{"series": "Adsorption of HNEtMe on bare oxides", "what_changes": "the oxide", "about": "These values are gathered from the members' own records, and the series may have further members that aren't given here. A pair of members is compared in the methods that have both. The methods disagree on it if two put it in opposite orders, each by more than any stated margin, and it's otherwise too close to tell if one is within that margin. Signs are counted likewise. A percentage is null where the mean size is within the margin. Agreement between methods doesn't show that they're right.", "quantities": [{"quantity": "adsorption energy, in eV", "methods_and_checks": ["Plane-wave PAW DFT, with one adsorbate in a periodic slab's cell. A learned potential proposed the poses, r²SCAN+rVV10 relaxed the best, and the other functionals took its lowest structure, which they relaxed again on metals and left as it was elsewhere, so another form may be lower in them. Each value is for the lowest structure found in which the adsorbate stays whole, counted from the clean slab and the free adsorbate, and is negative for binding. A member that reacted in every start, or in effect in its lowest structure, is missing. Reactions weren't searched for and no barrier was calculated, so a member with no remark on a lower product may be only metastable too. Members can also differ in their cell, as each one's coverage shows, and unlike surfaces in their slab's thickness and in how fully they're ended."], "members": [{"member": "bare α-Al₂O₃(0001)", "note": "0.7 per nm²; N bonded to the surface's Al at 1.97 Å", "r²SCAN+rVV10": -2.27, "rev-vdW-DF2": -2.08, "RPBE-D3": -2.09, "HSE06-D3": -2.35, "ωB97M-V": -2.29}, {"member": "bare monoclinic ZrO₂(-111)", "note": "0.8 per nm²; N bonded to the surface's Zr at 2.44 Å", "r²SCAN+rVV10": -1.58, "rev-vdW-DF2": -1.41, "RPBE-D3": -1.41, "HSE06-D3": -1.62, "ωB97M-V": -1.67}, {"member": "bare monoclinic HfO₂(-111)", "note": "0.8 per nm²; N bonded to the surface's Hf at 2.40 Å", "r²SCAN+rVV10": -1.69, "rev-vdW-DF2": -1.48, "RPBE-D3": -1.48, "HSE06-D3": -1.69, "ωB97M-V": -1.77}], "agreement": {"margin": 0.05, "all methods": {"on_each_member's_sign": {"agree": 3, "disagree": 0}, "on_each_pair's_order": {"agree": 3, "disagree": 0}}, "rev-vdW-DF2 against r²SCAN+rVV10": {"on_each_member's_sign": {"agree": 3, "disagree": 0}, "on_each_pair's_order": {"agree": 3, "disagree": 0}, "mean_difference": 0.19, "mean_absolute_difference_as_percent_of_the_mean_size": 10.3, "mean_absolute_difference_in_changes_between_members_as_percent_of_their_mean_size": 5.8}, "RPBE-D3 against r²SCAN+rVV10": {"on_each_member's_sign": {"agree": 3, "disagree": 0}, "on_each_pair's_order": {"agree": 3, "disagree": 0}, "mean_difference": 0.187, "mean_absolute_difference_as_percent_of_the_mean_size": 10.1, "mean_absolute_difference_in_changes_between_members_as_percent_of_their_mean_size": 5.8}, "HSE06-D3 against r²SCAN+rVV10": {"on_each_member's_sign": {"agree": 3, "disagree": 0}, "on_each_pair's_order": {"agree": 3, "disagree": 0}, "mean_difference": -0.04, "mean_absolute_difference_as_percent_of_the_mean_size": 2.2, "mean_absolute_difference_in_changes_between_members_as_percent_of_their_mean_size": 11.6}, "ωB97M-V against r²SCAN+rVV10": {"on_each_member's_sign": {"agree": 3, "disagree": 0}, "on_each_pair's_order": {"agree": 3, "disagree": 0}, "mean_difference": -0.0633, "mean_absolute_difference_as_percent_of_the_mean_size": 3.4, "mean_absolute_difference_in_changes_between_members_as_percent_of_their_mean_size": 10.1}}}]}